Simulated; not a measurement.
{"formula": "NaGaF4", "space_group": "Pbcn", "property": "effective masses", "method": {"name": "r²SCAN without spin–orbit coupling or phonons, as the bare bands' conductivity masses, averaged over each edge's carriers at 300 K", "program": "The DFT code and BoltzTraP2 26.3.1", "known_error": "We have no test on bands as narrow as its holes', whose masses depend strongly on the functional, and whose real carriers often hop as small polarons, while in our tests the electrons' masses of 12 semiconductors were 8% off HSE06's."}, "notes": ["A carrier's mass is the harmonic mean over directions.", "The distance to the next band is the least at one k-point, among the states within 0.1 eV of the edge.", "Values are capped at 50 mₑ. A heavier mass is only rough, and the interpolation's noise can make it far too light.", "The remaining notes are on the crystal's structure and ground state.", "The gap of a halide in r²SCAN is typically 25 to 35% too narrow, by our tests."], "structure": {"cell": {"a": 4.854, "b": 5.517, "c": 10.967}, "sites": [["Na", "4a", 0, 0, 0], ["Ga", "4c", 0, 0.3433, 0.25], ["F", "8d", 0.1582, 0.3278, 0.1], ["F", "8d", 0.2467, 0.0851, 0.3094]], "relaxed_in": "r²SCAN", "starting_structure": "a guess, made by putting other elements into another crystal's structure, and relaxing or resizing it with learned potentials"}, "values": {"electron_mass_mₑ": 0.59, "electron_masses_by_direction_mₑ": {"along b": 0.54, "along a": 0.6, "along c": 0.63}, "electron_density_of_states_mass_mₑ": 0.58, "effective_density_of_conduction_states_at_300_K_per_cm3": 1.1e+19, "conduction_bottom_at": "Γ", "distance_to_the_next_conduction_band_eV": 0.78, "hole_mass_mₑ": 5.5, "hole_masses_by_direction_mₑ": {"along b": 2.4, "along a": 8.7, "along c": "over 50"}, "hole_density_of_states_mass_mₑ": 7.8, "effective_density_of_valence_states_at_300_K_per_cm3": 5.4e+20, "valence_top_at": "Γ", "distance_to_the_next_valence_band_eV": 0.0}, "ground_state": {"method": "r²SCAN", "program": "dft", "energy_above_hull_meV_per_atom": 0, "magnetic_order": "none"}, "notes_on_the_results": {"notes": ["Holes, whose edge lies at Γ: 2.39 mₑ along b, 8.67 along a and 91 along c, with a harmonic mean of 5.50. Their density-of-states mass, with all bands and valleys, is 7.78 mₑ. At the edge's own wavevector, the next band lies 0.02 eV lower. Among the states within 0.1 eV of the edge, that vertical distance falls to zero."]}, "run_times": {"this_property": ["r²SCAN single point with band energies, 5 runs (24 atoms, 36 k-points): from 6 s (bands at 42 k-points) to 27 s (bands at 320 k-points) on 16 vCPUs, summing to 78 s.", "r²SCAN single point with band energies (24 atoms, 36 k-points, bands at 4 k-points): 13 s on 4 vCPUs (Intel Xeon).", "BoltzTraP2, band interpolation and Boltzmann transport (24 atoms, 14 bands, 280 irreducible k-points): 11 s on 4 vCPUs (AMD EPYC).", "Together these used 22 vCPU-minutes."]}}